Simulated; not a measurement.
{"series": "Sn in place of Mo at the dislocations of Mo", "what_changes": "the dislocation", "about": "These values are gathered from the members' own records, and the series may have further members that aren't given here. A pair of members is compared in the methods that have both. The methods disagree on it if two put it in opposite orders, each by more than any stated margin, and it's otherwise too close to tell if one is within that margin. Signs are counted likewise. A percentage is null where the mean size is within the margin. Agreement between methods doesn't show that they're right.", "quantities": [{"quantity": "the binding energy at the best place found, in eV (positive for attraction)", "methods_and_checks": ["Plane-wave PAW DFT, on periodic arrays of dislocations 1 to 4 nm apart. PBEsol relaxed the structures, or RPBE those of Fe, Co and Ni, and the other methods are single points. This kind of calculation narrowly missed its check against measurements. r²SCAN gave 9 of 13 bindings within a factor of 1.5 (median error 18%), while H in Al, N in Fe, O in Ta and Ag in Al were 36 to 70% too weak. Differences between like cases had 13 of 16 signs right, but a median error of 53%, where 50% was allowed. That covers only the hosts Al, Fe, Ni, Cu, Ag, Ta and W."], "members": [{"member": "1/2⟨111⟩ edge dislocation", "PBEsol": 1.1, "r²SCAN": 1.12, "RPBE": 1.12}, {"member": "1/2⟨111⟩ screw dislocation", "PBEsol": 0.58, "r²SCAN": 0.59, "RPBE": 0.58}, {"member": "1/2⟨111⟩ 71° mixed dislocation", "PBEsol": 0.89, "r²SCAN": 0.89, "RPBE": 0.9}, {"member": "⟨100⟩ edge dislocation", "PBEsol": 1.44, "r²SCAN": 1.45, "RPBE": 1.41}], "agreement": {"margin": 0.03, "all methods": {"on_each_member's_sign": {"agree": 4, "disagree": 0}, "on_each_pair's_order": {"agree": 6, "disagree": 0}}, "r²SCAN against PBEsol": {"on_each_member's_sign": {"agree": 4, "disagree": 0}, "on_each_pair's_order": {"agree": 6, "disagree": 0}, "mean_difference": 0.01, "mean_absolute_difference_as_percent_of_the_mean_size": 1.0, "mean_absolute_difference_in_changes_between_members_as_percent_of_their_mean_size": 2.2}, "RPBE against PBEsol": {"on_each_member's_sign": {"agree": 4, "disagree": 0}, "on_each_pair's_order": {"agree": 6, "disagree": 0}, "mean_difference": 0.0, "mean_absolute_difference_as_percent_of_the_mean_size": 1.5, "mean_absolute_difference_in_changes_between_members_as_percent_of_their_mean_size": 5.7}}}]}